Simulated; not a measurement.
{"formula": "FrAlS2", "space_group": "C2/c", "property": "relaxed structure and formation energy", "method": {"name": "r²SCAN+rVV10", "program": "dft", "known_error": "On compounds with a large volume per atom in our tests, it missed measured formation enthalpies by 0.06 eV per atom and volumes by 1.7% on average."}, "notes": ["A learned potential took the relaxation's first steps, and DFT finished it. No distortion of lower symmetry was looked for, except any that an order of spins or orbitals brings, so the crystal may be unstable against one.", "The values with spin–orbit coupling rest on a further run, with no atom moved. All the others leave it out.", "The hull is built from a list of measured and predicted phases of these elements, in the same method. Most of those were relaxed by a learned potential and then loosely by DFT, which in a few left the potential's cell as it was.", "The formation energy is relative to bcc Fr (a calculated form, as the solid has never been made), fcc Al and orthorhombic S₈.", "Our list of phases has no other structure of this formula, so none was compared.", "Nearly all the compounds of Fr from which the hull is built are copies of like elements' compounds, so a missing competing phase is likelier than usual.", "Francium has no stable isotope, so this crystal is radioactive.", "The gap in r²SCAN+rVV10 is typically 20 to 30% too narrow, by our tests."], "values": {"formation_energy_eV_per_atom": -1.531, "energy_above_hull_meV_per_atom": 0, "band_gap_eV": 3.81, "gap_is_direct": false, "least_direct_gap_eV": 3.82, "density_g_per_cm3": 4.18, "volume_Å3_per_atom": 31.23, "magnetic_order": "none", "formation_energy_with_spin_orbit_eV_per_atom": -1.532, "band_gap_with_spin_orbit_eV": 3.81, "least_direct_gap_with_spin_orbit_eV": 3.82, "dimensions_of_bonding": 3, "is_polar": false, "nearest_neighbours_Å": {"Al–S": 2.25, "Fr–S": 3.69}, "neighbours": {"Fr": "8 S (2 at 3.69, 4 at 3.71 and 2 at 3.78 Å)", "Al": "4 S (2 at 2.25 and 2 at 2.26 Å) [AlS₄ tetrahedron, angles 100 to 116°]", "S": "2 Al at 2.25 and 2.26 Å (80° apart) and 4 Fr (1 at 3.69, 2 at 3.71 and 1 at 3.78 Å)"}, "shortest_distances_of_other_pairs_Å": {"Al–Al": 2.9}, "lowest_mixture_of_other_formulas": [{"formula": "Fr4Al2S5", "space_group": "P-1", "share_of_atoms": 0.611, "formation_energy_eV_per_atom": -1.477, "structure_is_by_analogy": true}, {"formula": "FrAl5S8", "space_group": "C2/m", "share_of_atoms": 0.389, "formation_energy_eV_per_atom": -1.305, "structure_is_by_analogy": true}], "energy_above_that_mixture_meV_per_atom": -121}, "structure": {"cell": {"a": 7.492, "b": 12.45, "c": 5.795, "beta": 112.42}, "sites": [["Fr", "4e", 0, 0.1474, 0.25], ["Al", "4e", 0, 0.5022, 0.25], ["S", "8f", 0.1773, 0.4024, 0.091]], "relaxed_in": "r²SCAN+rVV10", "before_relaxation": {"source": "a guess, made by putting other elements into another crystal's structure, with its cell estimated from like compounds, by learned potentials and a fit to DFT's volumes", "space_group": "C2/c", "cell": {"a": 7.677, "b": 12.573, "c": 5.873, "beta": 112.24}, "sites": [["Fr", "4e", 0, 0.1469, 0.25], ["Al", "4e", 0, 0.5032, 0.25], ["S", "8f", 0.1767, 0.403, 0.0927]]}}, "notes_on_the_results": {"notes": ["Through its 4 S, Al shares edges with 2 Al. That count leaves out Fr.", "The relaxed crystal is itself among the listed phases, one built by analogy with a form of CsGaS₂.", "No moments survive from a start with parallel spins.", "The band gap is indirect, from a point near k = (0, 0.52, 0) to Γ. At their nearest, the two edges' k-points lie 0.26 Å⁻¹ apart. The least direct gap lies at Γ. Here k is in the reciprocal axes of the conventional cell."]}, "run_times": {"relaxation_and_ground_state": ["The learned potential PET-MAD, first guess at the structure, which DFT may not use (8 atoms): 10 s on 4 vCPUs (AMD EPYC).", "r²SCAN+rVV10 single point, 3 runs (8 atoms): from 32 s (24 k-points) to 43 s (36 k-points, spin-polarised) on 4 vCPUs (Intel Xeon), summing to 1.8 min.", "r²SCAN+rVV10 relaxation (8 atoms, 36 k-points, 8 steps): 3.2 min on 4 vCPUs (Intel Xeon).", "r²SCAN+rVV10 single point with band energies (8 atoms, 36 k-points, bands at 98 k-points): 17 s on 16 vCPUs (Intel Xeon).", "r²SCAN+rVV10 single point with band energies (8 atoms, 36 k-points, bands at 20 k-points): 29 s on 4 vCPUs (Intel Xeon).", "r²SCAN+rVV10+SOC single point with band energies (8 atoms, 24 k-points, bands at 11 k-points): 40 s on 16 vCPUs (Intel Xeon).", "Together these used 38 vCPU-minutes."]}}